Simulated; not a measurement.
{"formula": "Fr4TlSbCl12", "space_group": "P4/mmm", "property": "Bader charges", "method": {"name": "r²SCAN+rVV10, with Bader's analysis of the density", "program": "our DFT code", "known_error": "In our tests on over 100 crystals, our DFT code's and VASP's mean charges of an element differed by 0.01 e in the median, and by about 0.3 e at most, in perchlorates, where our DFT code's match a calculation with all the electrons."}, "notes": ["Sites are numbered by element in the order of the structure's list, and are given only where an element's atoms differ by 0.05 e or more.", "A Bader charge is not an oxidation state: in a salt it's usually smaller, and in an alloy it also counts how the atoms share the space.", "Our own script averages the atoms' charges, and gives any maximum of the density on a bond between two like atoms of a non-metal or metalloid to those atoms.", "The values leave out spin–orbit coupling.", "The remaining notes are on the crystal's structure and ground state.", "Nearly all the compounds of Fr from which the hull is built are copies of like elements' compounds, so a missing competing phase is likelier than usual.", "The gap of a halide in r²SCAN+rVV10 is typically 25 to 35% too narrow, by our tests."], "structure": {"cell": {"a": 7.421, "c": 10.357}, "sites": [["Fr", "4i", 0, 0.5, 0.232], ["Tl", "1a", 0, 0, 0], ["Sb", "1d", 0.5, 0.5, 0.5], ["Cl", "2g", 0, 0, 0.2545], ["Cl", "2h", 0.5, 0.5, 0.2689], ["Cl", "4j", 0.2479, 0.2479, 0], ["Cl", "4k", 0.2714, 0.2714, 0.5]], "relaxed_in": "r²SCAN+rVV10", "starting_structure": "a guess, made by putting other elements into another crystal's structure, with its cell estimated from like compounds, by learned potentials and a fit to DFT's volumes"}, "values": {"mean_charges_e": {"Fr": 0.88, "Tl": 1.37, "Sb": 2.33, "Cl": -0.6}, "charges_of_unlike_sites_e": {"Cl1": -0.67, "Cl2": -0.54, "Cl3": -0.65, "Cl4": -0.55}, "mean_basin_volumes_Å3": {"Fr": 40.0, "Tl": 17.4, "Sb": 12.2, "Cl": 31.5}}, "ground_state": {"method": "r²SCAN+rVV10", "program": "our DFT code", "energy_above_hull_meV_per_atom": 0, "magnetic_order": "none"}, "run_times": {"this_property": ["Our DFT code, r²SCAN+rVV10 single point with Bader charges (18 atoms, 64 k-points): 77 s on 4 vCPUs (Intel Xeon)."]}}